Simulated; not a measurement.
{"material": "P2₁/c MoO₂(010) on P-3m1 MgO₂H₂(0001)", "family": "metals on semiconductors and insulators", "design": {"substrate": "MgO2H2", "film": "MoO2", "fit": 1}, "method": "One abrupt interface between two stoichiometric slabs in vacuum, at 0 K, with the film strained to the substrate. Indices are on the axes of each space group's standard setting. Each crystal was relaxed beforehand in r²SCAN+rVV10 in VASP. The learned potential PET-MAD ranked its faces and endings, and with D3 chose the arrangement, and but for magnetic metals and some other magnets set the film's thinning and inner displacements and each slab's far face, which DFT holds as they are. r²SCAN+rVV10 in our DFT code (PAW, 480 eV, dipole correction) relaxed up to 6 Å on each side of the interface, and the same atoms of each slab alone, for up to three pairs of endings. The values are those of the pair with the highest work of separation less the cost of its two cuts, which is the potential's less what the bare slabs gain in DFT. Band edges are those of the unstrained bulk crystals in HSE06, plus any spin–orbit shift from r²SCAN in VASP, lined up by the atoms' potentials in each slab's middle, and followed to the interface along any field there.", "check_against_measurements": {"summary": "The barriers were compared with published measurements on 249 pairs, whatever face was measured and with a pair's two barriers related by its measured gap, and were 0.45 eV off for electrons and 0.53 for holes (root mean square), with the largest misses on wide gaps. Their differences between two substrates under one metal beat predicting none, though for electrons only narrowly without the gaps of over 5 eV, but those between two metals on one substrate didn't: they were 0.44 eV off against 0.38, though 70% of those measured at 0.2 eV or more had the right sign. The works were compared with those of 62 pairs, mostly from liquid drops on ceramics or glass and then raised by 28% (the median by which the solid metals' calculated surface energies exceed their liquids' measured surface tensions), and were 0.76 J/m² too high on average, most of all on nitrides, SiC and diamond, and their differences were worse than predicting none (1.04 against 0.54 J/m²). The dipole is unchecked. Where two metals' barriers were calculated to differ by 0.65 eV or more, the measured difference was typically a third of that, so a ranking of metals is the calculation's, and may not hold in real contacts. The 25 electron barriers that were calculated at 0.6 eV or less, with 1.5 eV or more for holes, were 0.5 eV too low on average. About a fifth of the library was added after this comparison: most of its magnets, ordered alloys and semimetals, every crystal of over 24 atoms, and those with Pr, Nd or a noble gas. Eleven electron barriers with those metals, seven of them Cr's, were then 0.77 eV off, or 0.43 without Cr on BN, which was 2.2 eV too low. Three more were stopped unfinished.", "properties": {"electron barrier": {"bar": "missed, with an error in a change of substrate of 0.63 eV, against a bar of 0.40 and 1.31 for predicting no change", "least_change_taken_as_resolved": "0.65 eV"}, "hole barrier": {"bar": "missed, with an error in a change of substrate of 0.80 eV, against a bar of 0.40 and 1.71 for predicting no change", "least_change_taken_as_resolved": "0.8 eV"}}, "failed": {"a barrier's change between two metals on one substrate": "an error of 0.44 eV, against a bar of 0.40 and 0.38 for predicting no change", "work of separation": "an error in a change of 1.04 J/m², against a bar of 0.45 and 0.54 for predicting no change"}}, "known_limit": "Against measurements of liquid metals on crystals with a gap, this method's works of separation did worse than predicting no change. They are those of ideal, clean faces, and can be many times the measured ones, above all on diamond, SiC and nitrides.", "warnings": ["MoO₂ is taken to have no magnetic order, and so has no spin here, whether or not r²SCAN would give it a moment.", "Nothing tests how far the two crystals would react in time, or whether this interface could be grown. Other faces, endings or oxygen contents can give very different values."], "substrate": {"formula": "MgO2H2", "space_group": "P-3m1", "lattice_lengths_A": [3.12, 3.12, 4.574], "face": "(0001)", "cells_in_the_ending": 1, "outer_planes_before_relaxing": "H, O at 1.0 Å, Mg at 2.0 Å", "on_the_relaxed_bare_face": "each element's outermost atom lies at a depth of 0.0 Å for H, 1.0 Å for O and 2.0 Å for Mg", "hse06_gap_eV": 6.54, "r2scan_rvv10_gap_without_spin_orbit_coupling_eV": 5.34, "spin_orbit_coupling_included": false, "bare_ionisation_energy_eV": 5.52, "bare_electron_affinity_eV": -1.03}, "film": {"formula": "MoO2", "space_group": "P2_1/c", "lattice_lengths_A": [5.534, 4.865, 5.636], "face": "(010)", "cells_in_the_ending": 1, "outer_planes_before_relaxing": "O₂, Mo₂ at 1.1 Å, O₂ at 2.1 Å, O₂ at 2.5 Å", "on_the_relaxed_bare_face": "each element's outermost atom lies at a depth of 0.0 Å for O and 1.3 Å for Mo", "note": "The lattice lengths are the unstrained crystal's, and the bare levels the strained film's.", "bare_work_function_eV": 6.21}, "fit": "1 cell of MoO₂(010) on 3 of MgO₂H₂(0001), with [101] along [1-100], in 25.3 Å² and 90 atoms; the film is strained by −2.1% and −4.2% in the plane and +3.7% along its normal", "values": {"electron_barrier_eV": 5.59, "hole_barrier_eV": 0.96, "work_of_separation_J_per_m2": 0.27, "shortest_distance_across_A": 1.97, "interface_dipole_eV": 1.65}, "standard_errors": {}, "definitions": {"electron_barrier_eV": "The substrate's conduction edge less the Fermi level.", "hole_barrier_eV": "The Fermi level less the substrate's valence edge.", "work_of_separation_J_per_m2": "The energy to part the interface into two relaxed slabs, with the film still strained.", "shortest_distance_across_A": "The shortest distance between an atom of the substrate and one of the film.", "interface_dipole_eV": "How far joining raises the film's levels against the substrate's, from where a common vacuum level puts them."}, "search": ["the learned potential PET-MAD, with D3's dispersion, relaxed 32 placings, and has a work of separation of 0.51 J/m² for this one", "MgO₂H₂ ends, before relaxing and in one cell of its face, in H, O at 1.0 Å, Mg at 2.0 Å", "MoO₂ ends, before relaxing and in one cell of its face, in O₂, Mo₂ at 1.1 Å, O₂ at 2.1 Å, O₂ at 2.5 Å"], "other_endings": [], "bonding": "shortest distance across 1.97 Å (O–H, the film's atom first); contacts within 1.17 times their covalent radii and 0.7 Å of both atoms' shortest: none", "structure": {"cell_A": [[0.0, 5.404, 0.0], [-4.68, -2.702, 0.0], [0.0, 0.0, 46.08]], "symbols": "H O Mg O H H O Mg O H H O Mg O H H O Mg O H H O Mg O H H O Mg O H H O Mg O H H O Mg O H H O Mg O H H O Mg O H H O Mg O H H O Mg O H O O Mo Mo O O O O Mo Mo O O O O Mo Mo O O O O Mo Mo O O O O Mo Mo O O", "substrate_atoms": 60, "positions_from_the_learned_potential_A": [[-1.55, 0.89, 6.84], [-1.55, 0.9, 7.8], [-3.12, -0.0, 8.82], [-3.11, 1.8, 9.87], [-3.12, 1.8, 10.82], [-1.56, 0.9, 11.45], [-1.56, 0.9, 12.41], [-3.12, 0.0, 13.45], [-3.12, 1.8, 14.49], [-3.12, 1.8, 15.45], [-1.56, 0.9, 16.02], [-1.56, 0.9, 16.98], [-3.12, 0.0, 18.02], [-3.12, 1.8, 19.06], [-3.05, 1.78, 20.02], [-1.5, 0.84, 20.64], [-1.55, 0.9, 21.59], [-3.12, -0.0, 22.68], [-3.1, 1.79, 23.66], [-2.97, 1.81, 24.61], [-3.11, 3.59, 6.84], [-3.11, 3.6, 7.8], [-4.68, 2.7, 8.82], [-4.67, -0.91, 9.87], [-4.68, -0.9, 10.82], [-3.12, -1.8, 11.45], [-3.12, -1.8, 12.41], [0.0, 0.0, 13.45], [0.0, 1.8, 14.49], [0.0, 1.8, 15.45], [-3.12, -1.8, 16.02], [-3.12, -1.8, 16.98], [0.0, 0.0, 18.02], [0.0, 1.8, 19.06], [-0.02, 1.87, 20.02], [-3.21, -1.82, 20.64], [-3.13, -1.8, 21.6], [-0.0, 5.4, 22.73], [-0.0, 1.81, 23.66], [-0.1, 1.87, 24.61], [-4.67, 0.89, 6.84], [-4.67, 0.9, 7.8], [-1.56, 2.7, 8.82], [-1.55, 4.5, 9.87], [-1.56, 4.5, 10.82], [-4.68, 0.9, 11.45], [-4.68, 0.9, 12.41], [-1.56, 2.7, 13.45], [-1.56, 4.5, 14.49], [-1.56, 4.5, 15.45], [-4.68, 0.9, 16.02], [-4.68, 0.9, 16.98], [-1.56, 2.7, 18.02], [-1.56, 4.5, 19.06], [-1.61, 4.46, 20.02], [-4.65, 0.99, 20.65], [-4.68, 0.91, 21.6], [-1.56, 2.7, 22.65], [-1.57, 4.49, 23.66], [-1.65, -0.92, 24.62], [-1.28, 1.89, 39.24], [-0.93, 4.63, 38.99], [-1.49, 3.19, 37.87], [-1.41, 0.65, 37.8], [-2.62, -0.74, 37.06], [-2.71, 1.9, 36.99], [-0.3, 3.25, 36.45], [-0.18, 0.62, 36.39], [-3.77, -0.63, 35.38], [-3.87, 1.8, 35.32], [-2.77, 3.25, 34.46], [-2.65, 0.62, 34.35], [-0.32, 1.96, 33.93], [-0.45, 4.6, 33.84], [-1.53, 3.15, 32.89], [-1.4, 0.72, 32.82], [-2.5, -0.74, 31.9], [-2.62, 1.9, 31.81], [-0.3, 3.24, 31.36], [-0.17, 0.61, 31.26], [-3.74, -0.64, 30.4], [-3.85, 1.79, 30.34], [-2.75, 3.24, 29.32], [-2.63, 0.61, 29.27], [-0.21, 1.97, 28.72], [-0.34, 4.61, 28.68], [-1.53, 3.21, 27.92], [-1.45, 0.69, 27.85], [-2.0, -0.77, 26.7], [-1.62, 1.97, 26.44]], "relaxed_positions_A": [[-1.55, 0.89, 6.84], [-1.55, 0.9, 7.8], [-3.12, -0.0, 8.82], [-3.11, 1.8, 9.87], [-3.12, 1.8, 10.82], [-1.56, 0.9, 11.45], [-1.56, 0.9, 12.41], [-3.12, 0.0, 13.45], [-3.12, 1.8, 14.49], [-3.12, 1.8, 15.45], [-1.56, 0.9, 16.02], [-1.56, 0.9, 16.98], [-3.12, 0.0, 18.02], [-3.12, 1.8, 19.06], [-3.03, 1.78, 20.02], [-1.49, 0.83, 20.63], [-1.55, 0.9, 21.59], [-3.12, 0.01, 22.65], [-3.1, 1.8, 23.68], [-2.94, 1.81, 24.62], [-3.11, 3.59, 6.84], [-3.11, 3.6, 7.8], [-4.68, 2.7, 8.82], [-4.67, -0.91, 9.87], [-4.68, -0.9, 10.82], [-3.12, -1.8, 11.45], [-3.12, -1.8, 12.41], [0.0, 0.0, 13.45], [0.0, 1.8, 14.49], [0.0, 1.8, 15.45], [-3.12, -1.8, 16.02], [-3.12, -1.8, 16.98], [0.0, 0.0, 18.02], [0.0, 1.8, 19.06], [-0.03, 1.88, 20.02], [-3.24, -1.82, 20.64], [-3.14, -1.8, 21.59], [-0.0, 5.4, 22.7], [-0.01, 1.82, 23.67], [-0.08, 1.89, 24.62], [-4.67, 0.89, 6.84], [-4.67, 0.9, 7.8], [-1.56, 2.7, 8.82], [-1.55, 4.5, 9.87], [-1.56, 4.5, 10.82], [-4.68, 0.9, 11.45], [-4.68, 0.9, 12.41], [-1.56, 2.7, 13.45], [-1.56, 4.5, 14.49], [-1.56, 4.5, 15.45], [-4.68, 0.9, 16.02], [-4.68, 0.9, 16.98], [-1.56, 2.7, 18.02], [-1.56, 4.5, 19.06], [-1.62, 4.44, 20.02], [-4.64, 1.01, 20.64], [-4.67, 0.92, 21.6], [-1.56, 2.71, 22.62], [-1.57, 4.49, 23.66], [-1.66, -0.93, 24.61], [-1.31, 1.88, 39.18], [-0.95, 4.62, 38.93], [-1.51, 3.18, 37.81], [-1.43, 0.64, 37.74], [-2.64, -0.75, 37.0], [-2.74, 1.89, 36.93], [-0.33, 3.24, 36.39], [-0.2, 0.61, 36.33], [-3.79, -0.64, 35.32], [-3.89, 1.79, 35.27], [-2.8, 3.24, 34.4], [-2.67, 0.61, 34.29], [-0.35, 1.95, 33.87], [-0.47, 4.59, 33.78], [-1.55, 3.14, 32.83], [-1.42, 0.71, 32.77], [-2.54, -0.75, 31.85], [-2.67, 1.88, 31.77], [-0.35, 3.23, 31.28], [-0.2, 0.59, 31.18], [-3.77, -0.65, 30.33], [-3.84, 1.76, 30.29], [-2.72, 3.26, 29.33], [-2.55, 0.57, 29.28], [-0.16, 1.95, 28.55], [-0.15, 4.57, 28.49], [-1.5, 3.26, 27.92], [-1.4, 0.57, 27.85], [-1.85, -0.81, 26.57], [-1.83, 1.94, 26.56]], "largest_force_eV_per_A": 0.023}, "run_times": ["structure search with the learned potential PET-MAD and D3 (90 atoms): 289 s on 16 vCPUs (AMD EPYC).", "r²SCAN+rVV10 potentials and edges of a bulk crystal in our DFT code (5 atoms): 3 s on 16 vCPUs (AMD EPYC).", "HSE06 band edges of a bulk crystal in our DFT code (5 atoms): 7 s on 16 vCPUs (AMD EPYC).", "r²SCAN+rVV10 relaxation of a slab in our DFT code, 3 runs (30 to 90 atoms): 30 to 479 s each on 16 vCPUs (AMD EPYC).", "r²SCAN+rVV10 single point of a slab in our DFT code, 3 runs (30 to 90 atoms): 35 to 170 s each on 16 vCPUs (AMD EPYC)."]}